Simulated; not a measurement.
{"series": "Adsorption of SiH3(NSi2H6) on Ru(0001)", "what_changes": "how the surface is ended", "about": "These values are gathered from the members' own records, and the series may have further members that aren't given here. A pair of members is compared in the methods that have both. The methods disagree on it if two put it in opposite orders, each by more than any stated margin, and it's otherwise too close to tell if one is within that margin. Signs are counted likewise. A percentage is null where the mean size is within the margin. Agreement between methods doesn't show that they're right.", "quantities": [{"quantity": "adsorption energy, in eV", "methods_and_checks": ["Plane-wave PAW DFT, with one adsorbate in a periodic slab's cell. A learned potential proposed the poses, r²SCAN+rVV10 relaxed the best, and the other functionals took its lowest structure, which they relaxed again on metals and left as it was elsewhere, so another form may be lower in them. Each value is for the lowest structure found in which the adsorbate stays whole, counted from the clean slab and the free adsorbate, and is negative for binding. A member that reacted in every start, or in effect in its lowest structure, is missing. Reactions weren't searched for and no barrier was calculated, so a member with no remark on a lower product may be only metastable too. Members can also differ in their cell, as each one's coverage shows, and unlike surfaces in their slab's thickness and in how fully they're ended."], "members": [{"member": "Ru(0001), with a full layer of H in fcc hollows", "note": "1.0 per nm²; no bond to the surface; its class is unchecked against measurements", "r²SCAN+rVV10": -0.58, "rev-vdW-DF2": -0.52, "vdW-DF2": -0.47}, {"member": "Ru(0001), with a quarter layer of O in hcp hollows (2×2)", "note": "1.0 per nm²; H bonded to the surface's Ru at 1.83 Å; the search also met a lower product of a reaction, at -5.55 eV in r²SCAN+rVV10; its class is unchecked against measurements", "r²SCAN+rVV10": -1.47, "rev-vdW-DF2": -1.24, "vdW-DF2": -0.9}], "agreement": {"margin": 0.05, "all methods": {"on_each_member's_sign": {"agree": 2, "disagree": 0}, "on_each_pair's_order": {"agree": 1, "disagree": 0}}, "rev-vdW-DF2 against r²SCAN+rVV10": {"on_each_member's_sign": {"agree": 2, "disagree": 0}, "on_each_pair's_order": {"agree": 1, "disagree": 0}, "mean_difference": 0.145, "mean_absolute_difference_as_percent_of_the_mean_size": 14.1, "mean_absolute_difference_in_changes_between_members_as_percent_of_their_mean_size": 19.1}, "vdW-DF2 against r²SCAN+rVV10": {"on_each_member's_sign": {"agree": 2, "disagree": 0}, "on_each_pair's_order": {"agree": 1, "disagree": 0}, "mean_difference": 0.34, "mean_absolute_difference_as_percent_of_the_mean_size": 33.2, "mean_absolute_difference_in_changes_between_members_as_percent_of_their_mean_size": 51.7}}}]}